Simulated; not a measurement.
{"material": "C2/m AlNbO₄(110) on C222₁ Y₃TaO₇(100)", "family": "junctions of semiconductors and insulators", "design": {"substrate": "Y3TaO7", "film": "AlNbO4", "fit": 1}, "method": "One abrupt interface between two stoichiometric slabs in vacuum, at 0 K, with the film strained to the substrate. Indices are on the axes of each space group's standard setting. Each crystal was relaxed beforehand in r²SCAN+rVV10 in VASP. The learned potential PET-MAD ranked its faces and endings, and with D3 chose the arrangement, and but for magnetic metals and some other magnets set the film's thinning and inner displacements and each slab's far face, which DFT holds as they are. r²SCAN+rVV10 in our DFT code (PAW, 480 eV, dipole correction) relaxed up to 6 Å on each side of the interface, and the same atoms of each slab alone, for up to three pairs of endings. The values are those of the pair with the highest work of separation less the cost of its two cuts, which is the potential's less what the bare slabs gain in DFT. Band edges are those of the unstrained bulk crystals in HSE06, plus any spin–orbit shift from r²SCAN in VASP, lined up by the atoms' potentials in each slab's middle, and followed to the interface along any field there.", "check_against_measurements": {"summary": "The valence offsets were compared with published measurements on 103 pairs, whatever face was measured, and the conduction offsets on 40, many of them derived from measured gaps. They were 0.91 and 0.93 eV off (root mean square). Half of the valence offsets were within 0.38 eV, but 19 missed by over 1 eV, and the worst by 3.9 eV. Sorted afterwards, those with a face that is said to be made neutral by a partly filled plane, or with a warning of a field, did no better than predicting no change, and those with a gap of over 6 eV were about 1.2 eV off. The work and the dipole are unchecked. About a fifth of the library was added after this comparison: most of its magnets, ordered alloys and semimetals, every crystal of over 24 atoms, and those with Pr, Nd or a noble gas.", "properties": {"valence offset": {"bar": "missed, with a mean error in a change of 0.92 eV, against a bar of 0.35 and 1.76 for predicting no change", "least_change_taken_as_resolved": "0.95 eV"}, "conduction offset": {"bar": "missed, with a mean error in a change of 0.70 eV, against a bar of 0.35 and 1.42 for predicting no change", "least_change_taken_as_resolved": "0.95 eV"}}}, "known_limit": "Our DFT code often warns that a k-mesh, which is shifted off Γ, lacks the crystal's symmetry. For 107 bulk crystals with that warning, the HSE06 gaps were within 0.1 eV of VASP's. Its effect on the slabs is untested.", "warnings": ["Nothing tests how far the two crystals would react in time, or whether this interface could be grown. Other faces, endings or oxygen contents can give very different values."], "caution": "Some of these results are doubtful; see the notes after them.", "substrate": {"formula": "Y3TaO7", "space_group": "C222_1", "lattice_lengths_A": [7.451, 10.467, 7.424], "face": "(100)", "cells_in_the_ending": 1, "outer_planes_before_relaxing": "YO, YO at 0.6 Å, O₂ at 0.8 Å, YTa₂O₆ at 2.2 Å (the cut goes through a plane of Y₂O₄, and leaves it partly filled, with YO)", "on_the_relaxed_bare_face": "each element's outermost atom lies at a depth of 0.0 Å for O, 0.3 Å for Y and 2.1 Å for Ta", "hse06_gap_eV": 5.07, "r2scan_rvv10_gap_without_spin_orbit_coupling_eV": 4.06, "spin_orbit_coupling_included": true, "bare_ionisation_energy_eV": 5.57, "bare_electron_affinity_eV": 0.5}, "film": {"formula": "AlNbO4", "space_group": "C2/m", "lattice_lengths_A": [12.107, 3.755, 6.469], "face": "(110)", "cells_in_the_ending": 1, "outer_planes_before_relaxing": "O, AlO at 0.4 Å, NbO₂ at 0.9 Å, NbO₂ at 1.6 Å", "on_the_relaxed_bare_face": "each element's outermost atom lies at a depth of 0.0 Å for O, 0.6 Å for Al and 0.9 Å for Nb", "note": "The lattice lengths are the unstrained crystal's, and the bare levels the strained film's.", "hse06_gap_eV": 5.12, "r2scan_rvv10_gap_without_spin_orbit_coupling_eV": 4.04, "spin_orbit_coupling_included": true, "bare_ionisation_energy_eV": 8.41, "bare_electron_affinity_eV": 3.3}, "fit": "2 cells of AlNbO₄(110) on 1 of Y₃TaO₇(100), with [1-12] along [001], in 77.7 Å² and 254 atoms; the film is strained by +1.9% and −2.8% in the plane and +0.2% along its normal", "values": {"valence_offset_eV": -1.37, "conduction_offset_eV": -1.32, "work_of_separation_J_per_m2": 1.24, "shortest_distance_across_A": 1.9, "interface_dipole_eV": 1.47, "alignment": "staggered (type II), with the lower conduction edge in AlNbO₄ and the higher valence edge in Y₃TaO₇"}, "standard_errors": {}, "definitions": {"valence_offset_eV": "The film's valence edge less the substrate's.", "conduction_offset_eV": "The film's conduction edge less the substrate's.", "work_of_separation_J_per_m2": "The energy to part the interface into two relaxed slabs, with the film still strained.", "shortest_distance_across_A": "The shortest distance between an atom of the substrate and one of the film.", "interface_dipole_eV": "How far joining raises the film's levels against the substrate's, from where a common vacuum level puts them."}, "search": ["the learned potential PET-MAD, with D3's dispersion, relaxed 64 placings of 2 pairs of endings, and has a work of separation of 1.31 J/m² for this one", "Y₃TaO₇ ends, before relaxing and in one cell of its face, in YO, YO at 0.6 Å, O₂ at 0.8 Å, YTa₂O₆ at 2.2 Å (the cut goes through a plane of Y₂O₄, and leaves it partly filled, with YO)", "AlNbO₄ ends, before relaxing and in one cell of its face, in O, AlO at 0.4 Å, NbO₂ at 0.9 Å, NbO₂ at 1.6 Å"], "other_endings": ["in the same DFT with Y₃TaO₇ ending in Y₂, O₄ at 0.5 Å, YTa₂O₆ at 2.0 Å, Y at 2.2 Å (the cut goes through a plane of Y₄O₂, and leaves it partly filled, with Y₂), which ranks 0.08 J/m² behind: valence offset −1.31 eV, conduction offset −1.26 eV, dipole +1.48 eV and work of separation 1.35 J/m², with a bare ionisation energy of 5.62 eV for Y₃TaO₇ and Al–O nearest across (its joined cell's furthest atom, of Y, moved 1.62 Å; less sure, for a rearranged joined cell and a rearranged bare slab)"], "bonding": "shortest distance across 1.90 Å (Nb–O, the film's atom first); contacts within 1.17 times their covalent radii and 0.7 Å of both atoms' shortest: Nb–O 1.3 per nm² at 1.90 Å, O–Y 3.9 per nm² at 2.26–2.50 Å", "structure": {"cell_A": [[7.424, 0.0, 0.0], [0.0, 10.467, 0.0], [0.0, 0.0, 53.76]], "symbols": "O Y Y O O O Y Ta O O O O O O Ta Y O O O O Y Y Y Y O O O O Y Ta O O O O O O Ta Y O O O O Y Y Y Y O O O O Y Ta O O O O O O Ta Y O O O O Y Y Y Y O O O O Y Ta O O O O O O Ta Y O O O O Y Y Y Y O O O O Y Ta O O O O O O Ta Y O O O Y Y O O O Al O Nb O O Nb O Al O O O O Al O Nb O O Nb O Al O O O O Al O Nb O O Nb O Al O O O O Al O Nb O O Nb O Al O O O O Al O Nb O O Nb O Al O O O O Al O Nb O O Nb O Al O O O O Al O Nb O O Nb O Al O O O O Al O Nb O O Nb O Al O O O O Al O Nb O O Nb O Al O O O O Al O Nb O O Nb O Al O O O O Al O Nb O O Nb O Al O O O O Al O Nb O O Nb O Al O O", "substrate_atoms": 110, "positions_from_the_learned_potential_A": [[3.77, 9.03, 6.55], [2.03, 7.79, 6.8], [5.39, 7.5, 6.91], [0.13, 6.5, 6.98], [3.51, 6.34, 7.05], [4.54, 3.68, 7.56], [3.72, 10.34, 8.48], [3.82, 4.97, 8.5], [1.89, 1.14, 8.57], [5.85, 8.8, 8.43], [1.84, 4.64, 8.45], [5.58, 5.99, 8.61], [1.73, 8.83, 8.57], [5.5, 1.01, 8.85], [0.07, 5.37, 8.65], [7.42, 10.43, 8.98], [7.05, 3.77, 9.54], [0.27, 6.44, 10.13], [3.79, 3.91, 10.16], [3.56, 6.52, 10.13], [1.8, 2.71, 10.08], [5.55, 7.63, 10.34], [5.46, 2.42, 10.49], [1.97, 7.98, 10.62], [0.2, 1.31, 10.82], [7.22, 9.14, 10.84], [3.35, 1.37, 11.03], [3.98, 9.22, 10.76], [3.68, 5.2, 12.09], [3.71, 0.0, 12.3], [1.86, 6.69, 12.31], [5.57, 3.78, 12.31], [1.86, 9.76, 12.31], [5.57, 0.7, 12.31], [1.86, 3.88, 12.31], [5.57, 6.58, 12.31], [0.0, 0.0, 12.32], [0.0, 5.23, 12.51], [7.12, 9.13, 13.68], [0.31, 1.34, 13.68], [3.9, 9.18, 13.84], [3.52, 1.29, 13.84], [1.8, 8.03, 14.05], [5.62, 2.43, 14.05], [5.51, 7.67, 14.3], [1.91, 2.8, 14.3], [0.19, 6.52, 14.51], [7.24, 3.95, 14.51], [3.4, 6.57, 14.67], [4.02, 3.9, 14.67], [3.71, 0.0, 15.84], [3.71, 5.23, 16.03], [1.86, 1.45, 16.04], [5.57, 9.01, 16.04], [1.86, 4.53, 16.04], [5.57, 5.94, 16.04], [1.86, 9.12, 16.04], [5.57, 1.35, 16.04], [0.0, 5.23, 16.05], [0.0, 0.0, 16.23], [7.12, 3.9, 17.41], [0.31, 6.57, 17.41], [3.9, 3.95, 17.56], [3.52, 6.52, 17.56], [1.8, 2.8, 17.77], [5.62, 7.67, 17.77], [5.51, 2.43, 18.03], [1.91, 8.03, 18.03], [0.19, 1.29, 18.24], [7.24, 9.18, 18.24], [3.4, 1.34, 18.39], [4.02, 9.13, 18.39], [3.71, 5.23, 19.57], [3.71, 0.02, 19.75], [1.81, 6.66, 19.71], [5.49, 3.74, 19.85], [1.84, 9.73, 19.76], [5.57, 0.62, 19.73], [1.95, 3.84, 19.75], [5.6, 6.58, 19.72], [0.01, 0.04, 19.77], [0.05, 5.19, 19.88], [7.16, 9.21, 21.29], [0.32, 1.35, 21.12], [3.88, 9.12, 21.25], [3.5, 1.27, 21.26], [1.74, 7.99, 21.44], [5.74, 2.57, 21.81], [5.57, 7.66, 21.69], [1.93, 2.7, 21.96], [0.13, 6.52, 21.93], [0.08, 4.0, 21.72], [3.4, 6.43, 21.83], [3.97, 3.75, 22.47], [3.7, 10.38, 23.13], [3.6, 5.38, 23.32], [1.81, 1.13, 23.51], [5.38, 8.78, 23.63], [1.84, 4.64, 23.64], [5.49, 5.96, 23.34], [1.88, 8.78, 23.52], [5.6, 0.95, 23.22], [7.33, 5.05, 23.42], [7.42, 10.34, 23.46], [6.44, 3.58, 23.94], [0.1, 6.33, 24.95], [3.56, 6.48, 24.96], [5.65, 7.4, 25.15], [1.7, 7.7, 25.4], [7.29, 9.24, 25.68], [1.46, 3.52, 47.21], [2.12, 6.17, 46.84], [0.61, 5.03, 46.59], [2.73, 9.32, 46.81], [1.57, 8.01, 46.29], [7.22, 6.71, 46.48], [3.82, 3.92, 45.8], [5.78, 7.81, 45.76], [4.51, 6.54, 45.5], [3.08, 5.51, 45.26], [1.38, 4.61, 44.97], [2.12, 7.46, 44.64], [2.44, 2.72, 43.7], [3.14, 5.46, 43.36], [1.54, 4.39, 43.11], [3.74, 8.71, 42.82], [2.45, 7.48, 42.7], [0.74, 6.03, 42.61], [1.03, 8.55, 42.17], [6.73, 7.1, 42.02], [5.44, 5.87, 41.89], [3.93, 4.92, 41.67], [2.33, 3.88, 41.46], [3.01, 6.58, 41.12], [7.08, 7.27, 40.1], [4.04, 4.74, 39.76], [2.44, 3.7, 39.55], [4.64, 7.98, 39.32], [3.35, 6.75, 39.19], [1.63, 5.3, 39.05], [1.95, 7.83, 38.6], [0.23, 6.39, 38.45], [2.65, 10.39, 38.32], [1.14, 9.43, 38.1], [3.25, 3.17, 37.88], [3.92, 5.86, 37.54], [0.57, 6.56, 36.52], [1.25, 9.25, 36.19], [3.36, 2.99, 35.97], [5.56, 7.26, 35.75], [4.27, 6.03, 35.62], [2.54, 4.59, 35.47], [2.86, 7.11, 35.02], [1.14, 5.67, 34.87], [3.56, 9.67, 34.74], [2.06, 8.72, 34.52], [0.45, 7.68, 34.3], [4.84, 5.15, 33.96], [1.49, 5.84, 32.94], [2.16, 8.54, 32.61], [0.56, 7.5, 32.39], [2.77, 1.31, 32.17], [5.18, 5.32, 32.04], [3.46, 3.85, 31.93], [3.75, 6.37, 31.44], [2.05, 4.91, 31.39], [4.48, 8.96, 31.23], [2.98, 8.01, 31.01], [1.36, 6.95, 30.72], [2.06, 9.73, 30.35], [2.38, 4.83, 29.44], [3.09, 7.85, 29.17], [1.32, 6.95, 28.89], [7.33, 5.92, 28.62], [2.4, 9.89, 28.41], [0.66, 8.51, 28.26], [4.66, 5.69, 27.59], [2.95, 4.35, 27.79], [5.39, 8.25, 27.3], [3.83, 7.34, 27.65], [2.26, 6.3, 27.35], [2.98, 8.84, 26.85], [5.18, 8.75, 47.21], [5.84, 0.94, 46.84], [4.32, 10.26, 46.59], [6.44, 4.09, 46.81], [5.29, 2.77, 46.29], [3.5, 1.47, 46.48], [0.11, 9.15, 45.8], [2.07, 2.58, 45.76], [0.8, 1.31, 45.5], [6.8, 0.28, 45.26], [5.09, 9.84, 44.97], [5.83, 2.23, 44.64], [6.15, 7.95, 43.7], [6.85, 0.22, 43.36], [5.26, 9.63, 43.11], [0.03, 3.47, 42.82], [6.16, 2.25, 42.7], [4.45, 0.8, 42.61], [4.74, 3.31, 42.17], [3.02, 1.87, 42.02], [1.73, 0.64, 41.89], [0.22, 10.15, 41.67], [6.04, 9.12, 41.46], [6.72, 1.35, 41.12], [3.37, 2.04, 40.1], [0.33, 9.97, 39.76], [6.15, 8.94, 39.55], [0.93, 2.74, 39.32], [7.06, 1.52, 39.19], [5.34, 0.07, 39.05], [5.66, 2.6, 38.6], [3.94, 1.15, 38.45], [6.36, 5.16, 38.32], [4.85, 4.2, 38.1], [6.96, 8.4, 37.88], [0.21, 0.63, 37.54], [4.28, 1.32, 36.52], [4.96, 4.02, 36.19], [7.07, 8.22, 35.97], [1.85, 2.03, 35.75], [0.55, 0.8, 35.62], [6.26, 9.82, 35.47], [6.58, 1.88, 35.02], [4.85, 0.44, 34.87], [7.28, 4.44, 34.74], [5.77, 3.48, 34.52], [4.16, 2.45, 34.3], [1.13, 10.38, 33.96], [5.2, 0.61, 32.94], [5.88, 3.3, 32.61], [4.27, 2.27, 32.39], [6.48, 6.54, 32.17], [1.47, 0.08, 32.04], [7.2, 9.09, 31.85], [0.06, 1.17, 31.46], [5.79, 10.18, 31.27], [0.73, 3.72, 31.26], [6.66, 2.79, 30.97], [5.07, 1.74, 30.7], [5.74, 4.44, 30.37], [6.09, 10.3, 29.33], [6.86, 2.59, 29.09], [5.23, 1.55, 28.82], [3.72, 0.62, 28.5], [6.13, 4.58, 28.35], [4.4, 3.2, 28.25], [1.05, 0.55, 27.71], [6.71, 9.64, 27.47], [1.79, 3.1, 27.17], [0.2, 2.2, 27.46], [6.14, 1.04, 27.15], [6.78, 3.73, 26.89]], "relaxed_positions_A": [[3.77, 9.03, 6.55], [2.03, 7.79, 6.8], [5.39, 7.5, 6.91], [0.13, 6.5, 6.98], [3.51, 6.34, 7.05], [4.54, 3.68, 7.56], [3.72, 10.34, 8.48], [3.82, 4.97, 8.5], [1.89, 1.14, 8.57], [5.85, 8.8, 8.43], [1.84, 4.64, 8.45], [5.58, 5.99, 8.61], [1.73, 8.83, 8.57], [5.5, 1.01, 8.85], [0.07, 5.37, 8.65], [7.42, 10.43, 8.98], [7.05, 3.77, 9.54], [0.27, 6.44, 10.13], [3.79, 3.91, 10.16], [3.56, 6.52, 10.13], [1.8, 2.71, 10.08], [5.55, 7.63, 10.34], [5.46, 2.42, 10.49], [1.97, 7.98, 10.62], [0.2, 1.31, 10.82], [7.22, 9.14, 10.84], [3.35, 1.37, 11.03], [3.98, 9.22, 10.76], [3.68, 5.2, 12.09], [3.71, 0.0, 12.3], [1.86, 6.69, 12.31], [5.57, 3.78, 12.31], [1.86, 9.76, 12.31], [5.57, 0.7, 12.31], [1.86, 3.88, 12.31], [5.57, 6.58, 12.31], [0.0, 0.0, 12.32], [0.0, 5.23, 12.51], [7.12, 9.13, 13.68], [0.31, 1.34, 13.68], [3.9, 9.18, 13.84], [3.52, 1.29, 13.84], [1.8, 8.03, 14.05], [5.62, 2.43, 14.05], [5.51, 7.67, 14.3], [1.91, 2.8, 14.3], [0.19, 6.52, 14.51], [7.24, 3.95, 14.51], [3.4, 6.57, 14.67], [4.02, 3.9, 14.67], [3.71, 0.0, 15.84], [3.71, 5.23, 16.03], [1.86, 1.45, 16.04], [5.57, 9.01, 16.04], [1.86, 4.53, 16.04], [5.57, 5.94, 16.04], [1.86, 9.12, 16.04], [5.57, 1.35, 16.04], [0.0, 5.23, 16.05], [0.0, 0.0, 16.23], [7.12, 3.9, 17.41], [0.31, 6.57, 17.41], [3.9, 3.95, 17.56], [3.52, 6.52, 17.56], [1.8, 2.8, 17.77], [5.62, 7.67, 17.77], [5.51, 2.43, 18.03], [1.91, 8.03, 18.03], [0.19, 1.29, 18.24], [7.24, 9.18, 18.24], [3.4, 1.34, 18.39], [4.02, 9.13, 18.39], [3.71, 5.23, 19.57], [3.71, 0.02, 19.74], [1.82, 6.66, 19.72], [5.5, 3.74, 19.85], [1.84, 9.74, 19.76], [5.57, 0.62, 19.74], [1.95, 3.83, 19.77], [5.59, 6.58, 19.73], [-0.0, 0.04, 19.76], [0.05, 5.18, 19.87], [7.15, 9.2, 21.27], [0.32, 1.32, 21.15], [3.88, 9.12, 21.25], [3.51, 1.27, 21.26], [1.74, 7.99, 21.43], [5.74, 2.57, 21.79], [5.57, 7.65, 21.69], [1.94, 2.7, 21.95], [0.13, 6.51, 21.94], [0.07, 3.99, 21.73], [3.39, 6.43, 21.85], [3.97, 3.75, 22.46], [3.7, 10.4, 23.13], [3.61, 5.37, 23.33], [1.82, 1.13, 23.5], [5.4, 8.79, 23.63], [1.84, 4.66, 23.67], [5.49, 5.98, 23.34], [1.89, 8.79, 23.52], [5.6, 0.96, 23.21], [7.34, 5.06, 23.41], [7.43, 10.36, 23.38], [6.42, 3.61, 23.95], [0.1, 6.35, 24.96], [3.57, 6.48, 24.99], [5.65, 7.41, 25.14], [1.71, 7.71, 25.36], [7.29, 9.25, 25.7], [1.46, 3.51, 47.22], [2.12, 6.17, 46.85], [0.61, 5.03, 46.6], [2.73, 9.32, 46.82], [1.57, 8.0, 46.3], [7.21, 6.7, 46.49], [3.82, 3.91, 45.82], [5.78, 7.81, 45.77], [4.5, 6.54, 45.52], [3.08, 5.51, 45.28], [1.37, 4.61, 44.99], [2.11, 7.46, 44.65], [2.44, 2.72, 43.71], [3.13, 5.45, 43.37], [1.54, 4.39, 43.13], [3.73, 8.7, 42.84], [2.44, 7.48, 42.72], [0.74, 6.03, 42.62], [1.03, 8.55, 42.19], [6.73, 7.1, 42.04], [5.44, 5.87, 41.91], [3.93, 4.92, 41.69], [2.32, 3.88, 41.47], [3.0, 6.58, 41.13], [7.07, 7.27, 40.11], [4.04, 4.73, 39.78], [2.44, 3.7, 39.56], [4.64, 7.97, 39.34], [3.34, 6.75, 39.21], [1.62, 5.3, 39.06], [1.94, 7.83, 38.61], [0.22, 6.38, 38.46], [2.64, 10.39, 38.33], [1.13, 9.43, 38.11], [3.24, 3.16, 37.89], [3.92, 5.86, 37.56], [0.57, 6.55, 36.54], [1.24, 9.25, 36.2], [3.35, 2.98, 35.99], [5.56, 7.26, 35.76], [4.26, 6.03, 35.63], [2.54, 4.59, 35.48], [2.86, 7.11, 35.03], [1.14, 5.67, 34.88], [3.56, 9.67, 34.75], [2.05, 8.72, 34.53], [0.44, 7.68, 34.32], [4.84, 5.14, 33.98], [1.48, 5.84, 32.96], [2.16, 8.53, 32.62], [0.56, 7.5, 32.41], [2.76, 1.31, 32.18], [5.18, 5.32, 32.05], [3.46, 3.86, 31.96], [3.74, 6.38, 31.46], [2.04, 4.91, 31.38], [4.47, 8.97, 31.25], [2.97, 8.02, 31.01], [1.35, 6.94, 30.73], [2.06, 9.72, 30.37], [2.38, 4.82, 29.45], [3.09, 7.86, 29.17], [1.3, 6.94, 28.89], [7.32, 5.89, 28.65], [2.38, 9.87, 28.42], [0.63, 8.52, 28.3], [4.64, 5.69, 27.62], [2.93, 4.36, 27.78], [5.37, 8.26, 27.31], [3.82, 7.35, 27.65], [2.24, 6.31, 27.37], [2.95, 8.84, 26.86], [5.17, 8.75, 47.22], [5.83, 0.94, 46.85], [4.32, 10.26, 46.6], [6.44, 4.08, 46.82], [5.28, 2.77, 46.3], [3.5, 1.47, 46.49], [0.11, 9.15, 45.82], [2.06, 2.58, 45.77], [0.79, 1.31, 45.52], [6.79, 0.27, 45.28], [5.09, 9.84, 44.99], [5.82, 2.22, 44.65], [6.15, 7.95, 43.71], [6.84, 0.22, 43.37], [5.25, 9.62, 43.13], [0.02, 3.47, 42.84], [6.16, 2.25, 42.72], [4.45, 0.79, 42.62], [4.74, 3.31, 42.19], [3.02, 1.87, 42.04], [1.73, 0.64, 41.91], [0.22, 10.15, 41.69], [6.04, 9.11, 41.47], [6.72, 1.34, 41.13], [3.36, 2.04, 40.11], [0.33, 9.97, 39.78], [6.15, 8.93, 39.56], [0.93, 2.74, 39.34], [7.06, 1.51, 39.21], [5.34, 0.07, 39.06], [5.65, 2.6, 38.61], [3.93, 1.15, 38.46], [6.35, 5.16, 38.33], [4.85, 4.2, 38.11], [6.95, 8.4, 37.89], [0.21, 0.63, 37.56], [4.28, 1.32, 36.54], [4.96, 4.02, 36.2], [7.06, 8.22, 35.99], [1.84, 2.02, 35.76], [0.55, 0.8, 35.63], [6.25, 9.82, 35.48], [6.57, 1.88, 35.03], [4.85, 0.43, 34.88], [7.27, 4.44, 34.75], [5.76, 3.48, 34.53], [4.16, 2.45, 34.32], [1.12, 10.38, 33.98], [5.19, 0.6, 32.96], [5.87, 3.3, 32.62], [4.27, 2.27, 32.41], [6.47, 6.54, 32.18], [1.47, 0.08, 32.05], [7.2, 9.09, 31.87], [0.05, 1.17, 31.47], [5.78, 10.18, 31.26], [0.73, 3.72, 31.28], [6.64, 2.79, 30.97], [5.06, 1.74, 30.72], [5.73, 4.44, 30.39], [6.07, 10.31, 29.35], [6.85, 2.6, 29.1], [5.21, 1.54, 28.82], [3.71, 0.6, 28.52], [6.1, 4.57, 28.37], [4.38, 3.21, 28.26], [1.02, 0.54, 27.74], [6.7, 9.64, 27.46], [1.77, 3.1, 27.21], [0.17, 2.19, 27.47], [6.12, 1.05, 27.17], [6.77, 3.72, 26.9]], "largest_force_eV_per_A": 0.041}, "notes_on_the_results": {"warnings": ["Y₃TaO₇'s bare levels, and so the dipole, are those of its partly filled plane, and may be far from a real surface's. So may the line-up, where the crystals hardly bond."]}, "run_times": ["structure search with the learned potential PET-MAD and D3 (254 atoms): 1,381 s on 16 vCPUs (AMD EPYC).", "r²SCAN+rVV10 potentials and edges of a bulk crystal in our DFT code, 2 runs (12 to 22 atoms): 6 to 15 s each on 16 vCPUs (AMD EPYC).", "HSE06 band edges of a bulk crystal in our DFT code (22 atoms): 13 s on 60 vCPUs (AMD EPYC).", "HSE06 band edges of a bulk crystal in our DFT code (12 atoms): 10 s on 16 vCPUs (AMD EPYC).", "r²SCAN+rVV10 relaxation of a slab in our DFT code, 5 runs (110 to 254 atoms): 45 to 746 s each on 16 vCPUs (AMD EPYC, Intel Xeon).", "r²SCAN+rVV10 single point of a slab in our DFT code, 5 runs (110 to 254 atoms): 49 to 360 s each on 16 vCPUs (AMD EPYC, Intel Xeon)."]}